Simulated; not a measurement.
{"material": "Fd-3m LaRh₂(100) on I4mm BaSrTi₂O₆(110) [perovskite (100)]", "family": "metals on semiconductors and insulators", "design": {"substrate": "BaSrTi2O6", "film": "LaRh2", "fit": 1}, "method": "One abrupt interface between two stoichiometric slabs in vacuum, at 0 K, with the film strained to the substrate. Indices are on the axes of each space group's standard setting. Each crystal was relaxed beforehand in r²SCAN+rVV10 in VASP. The learned potential PET-MAD ranked its faces and endings, and with D3 chose the arrangement, and but for magnetic metals and some other magnets set the film's thinning and inner displacements and each slab's far face, which DFT holds as they are. r²SCAN+rVV10 in our DFT code (PAW, 480 eV, dipole correction) relaxed up to 6 Å on each side of the interface, and the same atoms of each slab alone, for up to three pairs of endings. The values are those of the pair with the highest work of separation less the cost of its two cuts, which is the potential's less what the bare slabs gain in DFT. Band edges are those of the unstrained bulk crystals in HSE06, plus any spin–orbit shift from r²SCAN in VASP, lined up by the atoms' potentials in each slab's middle, and followed to the interface along any field there.", "check_against_measurements": {"summary": "The barriers were compared with published measurements on 249 pairs, whatever face was measured and with a pair's two barriers related by its measured gap, and were 0.45 eV off for electrons and 0.53 for holes (root mean square), with the largest misses on wide gaps. Their differences between two substrates under one metal beat predicting none, though for electrons only narrowly without the gaps of over 5 eV, but those between two metals on one substrate didn't: they were 0.44 eV off against 0.38, though 70% of those measured at 0.2 eV or more had the right sign. The works were compared with those of 62 pairs, mostly from liquid drops on ceramics or glass and then raised by 28% (the median by which the solid metals' calculated surface energies exceed their liquids' measured surface tensions), and were 0.76 J/m² too high on average, most of all on nitrides, SiC and diamond, and their differences were worse than predicting none (1.04 against 0.54 J/m²). The dipole is unchecked. Where two metals' barriers were calculated to differ by 0.65 eV or more, the measured difference was typically a third of that, so a ranking of metals is the calculation's, and may not hold in real contacts. The 25 electron barriers that were calculated at 0.6 eV or less, with 1.5 eV or more for holes, were 0.5 eV too low on average. About a fifth of the library was added after this comparison: most of its magnets, ordered alloys and semimetals, every crystal of over 24 atoms, and those with Pr, Nd or a noble gas. Eleven electron barriers with those metals, seven of them Cr's, were then 0.77 eV off, or 0.43 without Cr on BN, which was 2.2 eV too low. Three more were stopped unfinished.", "properties": {"electron barrier": {"bar": "missed, with an error in a change of substrate of 0.63 eV, against a bar of 0.40 and 1.31 for predicting no change", "least_change_taken_as_resolved": "0.65 eV"}, "hole barrier": {"bar": "missed, with an error in a change of substrate of 0.80 eV, against a bar of 0.40 and 1.71 for predicting no change", "least_change_taken_as_resolved": "0.8 eV"}}, "failed": {"a barrier's change between two metals on one substrate": "an error of 0.44 eV, against a bar of 0.40 and 0.38 for predicting no change", "work of separation": "an error in a change of 1.04 J/m², against a bar of 0.45 and 0.54 for predicting no change"}}, "known_limit": "Against measurements of liquid metals on crystals with a gap, this method's works of separation did worse than predicting no change. They are those of ideal, clean faces, and can be many times the measured ones, above all on diamond, SiC and nitrides. Our DFT code often warns that a k-mesh, which is shifted off Γ, lacks the crystal's symmetry. For 107 bulk crystals with that warning, the HSE06 gaps were within 0.1 eV of VASP's. Its effect on the slabs is untested.", "warnings": ["BaSrTi₂O₆ is a small ordered cell, which stands for a crystal whose mixed atoms are usually disordered. Its gap and band edges may differ from a random one's by a few tenths of an eV.", "Nothing tests whether the two crystals would react, or whether this interface could be grown. Other faces, endings or oxygen contents can give very different values."], "caution": "Some of these results are doubtful; see the notes after them.", "substrate": {"formula": "BaSrTi2O6", "space_group": "I4mm", "lattice_lengths_A": [5.577, 5.577, 7.928], "face": "(110)", "cells_in_the_ending": 1, "outer_planes_before_relaxing": "Ti₂O₄, BaSrO₂ at 2.0 Å", "hse06_gap_eV": 3.31, "r2scan_rvv10_gap_without_spin_orbit_coupling_eV": 2.23, "spin_orbit_coupling_included": true, "bare_ionisation_energy_eV": 7.31, "bare_electron_affinity_eV": 4.01}, "film": {"formula": "LaRh2", "space_group": "Fd-3m", "lattice_lengths_A": [7.628, 7.628, 7.628], "face": "(100)", "cells_in_the_ending": 1, "outer_planes_before_relaxing": "Rh₂, La at 1.0 Å, Rh₂ at 1.9 Å, La at 2.9 Å", "note": "The lattice lengths are the unstrained crystal's, and the bare levels the strained film's.", "bare_work_function_eV": 4.0}, "fit": "1 cell of LaRh₂(100) on 1 of BaSrTi₂O₆(110), with [01-1] along [1-11], in 31.3 Å² and 71 atoms; the film is strained by +3.9% and +3.4% in the plane and −4.9% along its normal", "values": {"electron_barrier_eV": 0.17, "hole_barrier_eV": 3.13, "work_of_separation_J_per_m2": 2.16, "shortest_distance_across_A": 2.09, "interface_dipole_eV": -0.19}, "standard_errors": {"work_of_separation_J_per_m2": 0.14, "electron_barrier_eV": 0.2, "hole_barrier_eV": 0.2, "interface_dipole_eV": 0.65, "shortest_distance_across_A": 0.19}, "definitions": {"electron_barrier_eV": "The substrate's conduction edge less the Fermi level.", "hole_barrier_eV": "The Fermi level less the substrate's valence edge.", "work_of_separation_J_per_m2": "The energy to part the interface into two relaxed slabs, with the film still strained.", "shortest_distance_across_A": "The shortest distance between an atom of the substrate and one of the film.", "interface_dipole_eV": "How far joining raises the film's levels against the substrate's, from where a common vacuum level puts them.", "standard_errors": "Rough allowances for tied endings, a field in a slab, charge in r²SCAN's bands or a semimetal's gap on the k-mesh. They aren't statistical, and leave out the method's own error."}, "search": ["the learned potential PET-MAD, with D3's dispersion, relaxed 64 placings of 6 pairs of endings, and has a work of separation of 2.15 J/m² for this one", "BaSrTi₂O₆ ends, before relaxing and in one cell of its face, in Ti₂O₄, BaSrO₂ at 2.0 Å", "LaRh₂ ends, before relaxing and in one cell of its face, in Rh₂, La at 1.0 Å, Rh₂ at 1.9 Å, La at 2.9 Å", "BaSrTi₂O₆'s indices are on its ordered cell's axes, and its (110) is the (100) face of its parent perovskite"], "other_endings": ["in the same DFT with LaRh₂ ending in Rh, La at 1.0 Å, Rh₂ at 1.9 Å, La at 2.9 Å, which ranks 0.06 J/m² behind: electron barrier 0.09 eV, hole barrier 3.22 eV, dipole −0.64 eV and work of separation 2.20 J/m² (its joined cell's furthest atom, of La, moved 0.51 Å; less sure, for charge in r²SCAN's own bands)", "in the same DFT with LaRh₂ ending in La, Rh₂ at 1.0 Å, La at 1.9 Å, Rh₂ at 2.9 Å, which ranks 0.22 J/m² behind: electron barrier 0.11 eV, hole barrier 3.20 eV, dipole −1.42 eV and work of separation 1.87 J/m² (its joined cell's furthest atom, of La, moved 0.22 Å; less sure, for charge in r²SCAN's own bands)", "another pair of endings ties with the first, in this ranking or in the potential's alone, so its values could have come first"], "bonding": "shortest distance across 2.09 Å (Rh–O, the film's atom first); contacts within 1.17 times their covalent radii and 0.7 Å of both atoms' shortest: Rh–O 6.4 per nm² at 2.09–2.10 Å, La–O 6.4 per nm² at 2.55–2.56 Å, Rh–Ti 6.4 per nm² at 2.73–2.74 Å, La–Ti 3.2 per nm² at 3.15 Å", "structure": {"cell_A": [[5.592, 0.0, 0.0], [-0.029, 5.591, 0.0], [0.0, 0.0, 44.8]], "symbols": "Ba Sr O O O Ti Ti O O O Ba Sr O O O Ti Ti O O O Ba Sr O O O Ti Ti O O O Ba Sr O O O Ti Ti O O O Ba Sr O O O Ti Ti O O O La Rh Rh La Rh Rh La Rh Rh La Rh Rh La Rh Rh La Rh Rh La Rh Rh", "substrate_atoms": 50, "positions_from_the_learned_potential_A": [[2.77, 2.82, 6.85], [0.0, 0.01, 7.14], [2.72, 0.03, 6.86], [5.54, 2.87, 6.86], [1.34, 4.23, 8.8], [2.79, 0.01, 8.76], [-0.01, 2.8, 8.76], [4.12, 4.24, 8.79], [1.35, 1.45, 8.79], [4.15, 1.43, 8.77], [5.57, 0.02, 10.82], [2.78, 2.81, 10.81], [5.51, 2.84, 10.79], [2.75, 0.06, 10.79], [4.13, 1.45, 12.74], [-0.01, 2.79, 12.75], [2.77, 5.59, 12.75], [1.33, 1.46, 12.75], [4.11, 4.25, 12.75], [1.32, 4.25, 12.75], [2.76, 2.82, 14.72], [5.58, 0.01, 14.72], [2.74, 0.05, 14.72], [5.53, 2.85, 14.72], [1.32, 4.25, 16.68], [2.77, 5.59, 16.69], [-0.01, 2.79, 16.69], [4.11, 4.25, 16.69], [1.33, 1.46, 16.69], [4.13, 1.45, 16.7], [5.57, 0.02, 18.66], [2.77, 2.8, 18.66], [5.52, 2.84, 18.66], [2.75, 0.06, 18.66], [4.13, 1.44, 20.66], [-0.01, 2.8, 20.58], [2.76, 5.58, 20.59], [1.32, 1.45, 20.67], [4.1, 4.24, 20.61], [1.33, 4.24, 20.62], [2.75, 2.82, 22.6], [5.53, 5.59, 22.59], [2.72, 5.56, 22.65], [5.53, 2.95, 22.57], [1.28, 4.28, 24.72], [2.73, 5.56, 24.57], [5.55, 2.77, 24.45], [4.16, 4.29, 24.72], [1.31, 1.41, 24.43], [4.18, 1.41, 24.43], [2.76, 1.84, 37.95], [1.24, 4.63, 37.16], [4.25, 4.65, 37.16], [5.55, 1.85, 36.2], [2.76, 0.45, 35.47], [2.75, 3.24, 35.48], [5.54, 4.65, 34.47], [4.15, 1.85, 33.64], [1.37, 1.85, 33.63], [2.74, 4.64, 32.71], [5.55, 3.25, 31.81], [5.55, 0.45, 31.81], [2.75, 1.84, 30.83], [1.3, 4.66, 29.97], [4.18, 4.65, 29.98], [5.54, 1.93, 29.04], [2.76, 0.31, 28.17], [2.74, 3.26, 28.18], [5.52, 4.81, 26.82], [4.08, 1.84, 26.48], [1.43, 1.81, 26.48]], "relaxed_positions_A": [[2.77, 2.82, 6.85], [0.0, 0.01, 7.14], [2.72, 0.03, 6.86], [5.54, 2.87, 6.86], [1.34, 4.23, 8.8], [2.79, 0.01, 8.76], [-0.01, 2.8, 8.76], [4.12, 4.24, 8.79], [1.35, 1.45, 8.79], [4.15, 1.43, 8.77], [5.57, 0.02, 10.82], [2.78, 2.81, 10.81], [5.51, 2.84, 10.79], [2.75, 0.06, 10.79], [4.13, 1.45, 12.74], [-0.01, 2.79, 12.75], [2.77, 5.59, 12.75], [1.33, 1.46, 12.75], [4.11, 4.25, 12.75], [1.32, 4.25, 12.75], [2.76, 2.82, 14.72], [5.58, 0.01, 14.72], [2.74, 0.05, 14.72], [5.53, 2.85, 14.72], [1.32, 4.25, 16.68], [2.77, 5.59, 16.69], [-0.01, 2.79, 16.69], [4.11, 4.25, 16.69], [1.33, 1.46, 16.69], [4.13, 1.45, 16.7], [5.57, 0.02, 18.66], [2.77, 2.8, 18.66], [5.52, 2.84, 18.66], [2.75, 0.06, 18.66], [4.13, 1.45, 20.66], [-0.02, 2.8, 20.59], [2.76, 5.58, 20.62], [1.33, 1.46, 20.66], [4.1, 4.25, 20.61], [1.33, 4.25, 20.61], [2.75, 2.83, 22.6], [5.53, 5.6, 22.61], [2.72, 5.57, 22.65], [5.53, 2.96, 22.57], [1.28, 4.32, 24.73], [2.73, 5.58, 24.58], [5.55, 2.78, 24.45], [4.17, 4.32, 24.72], [1.31, 1.45, 24.42], [4.17, 1.45, 24.42], [2.75, 1.75, 38.0], [1.23, 4.54, 37.21], [4.24, 4.55, 37.21], [5.55, 1.75, 36.24], [2.76, 0.35, 35.52], [2.75, 3.15, 35.53], [5.53, 4.55, 34.52], [4.15, 1.75, 33.68], [1.36, 1.75, 33.68], [2.74, 4.55, 32.76], [5.55, 3.16, 31.86], [5.55, 0.36, 31.85], [2.75, 1.77, 30.9], [1.31, 4.58, 30.03], [4.17, 4.58, 30.03], [5.55, 1.87, 29.08], [2.76, 0.26, 28.27], [2.74, 3.17, 28.25], [5.52, 4.85, 26.83], [4.05, 1.76, 26.49], [1.45, 1.74, 26.49]], "largest_force_eV_per_A": 0.046}, "notes_on_the_results": {"warnings": ["The Fermi level has reached r²SCAN's own conduction band, whose carriers hold it back, so the barriers are less sure. The edges are read just behind the relaxed atoms."]}, "run_times": ["structure search with the learned potential PET-MAD and D3 (71 atoms): 190 s on 16 vCPUs (Intel Xeon).", "r²SCAN+rVV10 potentials and edges of a bulk crystal in our DFT code (10 atoms): 10 s on 16 vCPUs (AMD EPYC).", "HSE06 band edges of a bulk crystal in our DFT code (10 atoms): 11 s on 16 vCPUs (AMD EPYC).", "r²SCAN+rVV10 relaxation of a slab in our DFT code, 7 runs (21 to 71 atoms): 41 to 174 s each on 16 vCPUs (AMD EPYC, Intel Xeon).", "r²SCAN+rVV10 single point of a slab in our DFT code, 7 runs (21 to 71 atoms): 23 to 166 s each on 16 vCPUs (AMD EPYC, Intel Xeon)."]}